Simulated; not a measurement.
{"formula": "La2Mo2C3", "space_group": "P2_1/c", "property": "orbital make-up of the electronic states", "method": {"name": "r²SCAN, with Löwdin's projections of the states", "program": "our DFT code", "known_error": "In our tests on 61 crystals, our DFT code and VASP agreed within 0.05 eV on a centre and 1 point on a share nine times in ten, but another choice of orbitals often changes a share by 10 to 60% of itself, and typically moves a centre by 0.1 eV, or by 0.3 for an early metal's d and 0.7 for a metal's p."}, "notes": ["Our DFT code projects the states on free atoms' orbitals, made orthogonal by Löwdin's method, and our own script averages over energy, so counts and shares are approximate.", "A shell's centre is the mean energy of the middle 80% of its filled states, over all its element's atoms, and its marks are the means around their 10% and 90% points. Its count includes its share of the bonds, so a formally empty shell has one too.", "Energies are from the Fermi level, and states are counted down to −12 eV, or −17 for La 5d, Mo 4d and C 2p. A shell may have gaps between its marks, so its centre is a mean and needn't be a level. Weight in a distant band can pull a mark far out, and the centre too.", "Densities of states are of both spins, and are converged to about 5%, except beside narrow peaks and in dips. Those at the Fermi level are averaged over about 0.1 eV, so beside a steep edge they take in its tail.", "The rest of the states lies in shells that aren't named, such as most elements' outer s, or in no orbital, as between the atoms. Most metals' empty p shells aren't projected on, so their neighbours' counts and shares take in part of that weight.", "The d shell of La is wide enough to take in part of the neighbours' states, so its weight in the filled states and at the Fermi level can be too high.", "The f shell of La is empty in the free atom, so its count is mixed in from other states, and its weight in the filled states and at the Fermi level depends much on the projection."], "caution": "The crystal's structure or ground state is in some doubt; see the notes after the results.", "values": {"filled_shells": {"La 5d": {"electrons_per_atom": 2.1, "centre_eV": null, "lower_mark_eV": null, "upper_mark_eV": -0.5}, "La 4f": {"electrons_per_atom": 0.2, "centre_eV": -1.99, "lower_mark_eV": -6.2, "upper_mark_eV": -0.2}, "Mo 4d": {"electrons_per_atom": 5.0, "centre_eV": -3.26, "lower_mark_eV": null, "upper_mark_eV": -0.6}, "C 2p": {"electrons_per_atom": 3.1, "centre_eV": -3.67, "lower_mark_eV": -5.0, "upper_mark_eV": -2.0}}, "states_at_the_fermi_level_per_eV_per_atom": 0.41, "mean_states_per_eV_per_atom_in_ranges_from_the_fermi_level": {"−1.5 to 0 eV": 0.48, "−0.3 to 0 eV": 0.45, "0 to 0.3 eV": 0.4, "0 to 1.5 eV": 0.57}, "shares_at_the_fermi_level_percent": {"Mo 4d": 47, "La 5d": 28, "C 2p": 12, "La 4f": 6, "the rest": 7}, "states_at_the_fermi_level_per_eV_per_atom_of_its_element": {"La 5d": 0.4, "La 4f": 0.089, "Mo 4d": 0.67, "C 2p": 0.12}}, "structure": {"cell": {"a": 5.977, "b": 6.774, "c": 12.31, "beta": 112.96}, "sites": [["La", "4e", 0.1623, 0.208, 0.0928], ["La", "4e", 0.2313, 0.0017, 0.3654], ["Mo", "4e", 0.3183, 0.742, 0.1648], ["Mo", "4e", 0.3301, 0.0117, 0.8799], ["C", "4e", 0.0167, 0.1385, 0.8516], ["C", "4e", 0.3848, 0.6962, 0.5139], ["C", "4e", 0.4655, 0.0208, 0.7442]], "relaxed_in": "r²SCAN", "starting_structure": "a guess, made by putting other elements into another crystal's structure, and relaxing or resizing it with learned potentials"}, "ground_state": {"method": "r²SCAN", "program": "our DFT code", "energy_above_hull_meV_per_atom": 0, "magnetic_order": "none"}, "notes_on_the_results": {"notes": ["Part of La 5d lies far down, among the s bands, which pull its lower mark down to −8.9 eV, and can pull its centre too, which comes out at −2.86 eV, so neither is given as a value.", "Part of Mo 4d lies far down, among the s bands, which pull its lower mark down to −7.8 eV, so that isn't given as a value.", "Within 1.5 eV of the Fermi level the density of states, per eV and atom and averaged over about 0.1 eV, is highest (0.92) at the upper end of that range. Within 1.5 eV of the Fermi level it is lowest (0.30) at −1.45 eV.", "The remaining notes are on the crystal's structure and ground state.", "Learned potentials relaxed some other structures of this formula and put them higher, and DFT didn't calculate them, so one may still be lower."]}, "run_times": {"this_property": ["Our DFT code, r²SCAN single point with density of states (28 atoms, 108 k-points, 660-point k-mesh for the density of states): 2.0 min on 16 vCPUs (AMD EPYC)."]}}